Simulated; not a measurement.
{"formula": "LaAu2(SO4)4", "space_group": "C2/m", "property": "magnetic ground state among collinear orders", "method": {"name": "r²SCAN", "program": "dft", "known_error": "On insulators without a U in our tests, it told rightly whether a magnet has a net moment or is an antiferromagnet in 124 of 135, missed measured ordered moments by 0.4 μB on average, and gave an order to 9 of 22 that really have none. Its competing phases and elements may have used one too. Put on one zero, their energies agreed within 0.13 meV per atom in nine of ten, but about one magnetic run in fifty ended in another state."}, "notes": ["The moments are spins alone, and a site's is that within a sphere whose radius is about 0.4 of its atom's shortest bond.", "A label such as Au1 counts that element's sites, in the structure's order.", "The values with spin–orbit coupling rest on a further run, with no atom moved and the spins started along c. All the others leave it out."], "caution": "Some of these results are doubtful; see the notes after them.", "structure": {"cell": {"a": 9.143, "b": 9.056, "c": 8.73, "beta": 108.98}, "sites": [["La", "2a", 0, 0, 0], ["Au", "2c", 0, 0, 0.5], ["Au", "2d", 0, 0.5, 0.5], ["S", "8j", 0.1683, 0.2519, 0.736], ["O", "8j", 0.0246, 0.3502, 0.675], ["O", "8j", 0.1397, 0.1632, 0.8626], ["O", "8j", 0.1795, 0.1589, 0.6001], ["O", "8j", 0.1934, 0.1572, 0.207]], "relaxed_in": "r²SCAN", "starting_structure": "a guess, made by putting other elements into another crystal's structure, and relaxing or resizing it with learned potentials"}, "values": {"magnetic_order": "ferromagnetic", "kind_of_order_is_decided_in_this_method": false, "net_moment_μB_per_formula_unit": 1.0, "magnetisation_T": 0.034, "site_moments_μB": {"Au1": 0.52, "O3": 0.08}, "with_spin_orbit": {"sizes_of_spin_moments_μB": {"Au": {"from": 0.0, "to": 0.51}}, "net_spin_moment_μB_per_formula_unit": 0.98}, "without_it_on_the_same_k_points": {"sizes_of_spin_moments_μB": {"Au": {"from": 0.0, "to": 0.52}}, "net_spin_moment_μB_per_formula_unit": 1.0}, "list_of_orders": [{"order": "spins opposed in none of the Au1–Au1 pairs at 6.43 Å and all at 8.73 Å", "energy_meV_per_magnetic_atom": -0.2}, {"order": "spins opposed in half of the Au1–Au1 pairs at 6.43 Å and all at 8.73 Å", "energy_meV_per_magnetic_atom": -0.1}, {"order": "spins opposed in all of the Au1–Au1 pairs at 6.43 Å and all at 8.73 Å", "energy_meV_per_magnetic_atom": -0.1}, {"order": "spins opposed in all of the Au1–Au1 pairs at 6.43 Å and none at 8.73 Å", "energy_meV_per_magnetic_atom": -0.1}, {"order": "parallel spins", "energy_meV_per_magnetic_atom": 0}]}, "ground_state": {"method": "r²SCAN", "program": "dft", "energy_above_hull_meV_per_atom": 3}, "notes_on_the_results": {"notes": ["By their coarse meshes of k-points, the list's energies can be several meV off.", "The lowest orders that were compared lie within 1 meV per magnetic atom of each other, so in this method the crystal would order only below about 10 K, if at all, unless other pairs of spins couple more strongly.", "The magnetic order is undecided, since the lowest states are too close to rank with confidence. One of them has opposed spins and no net moment, and the values are for another.", "No state is clearly lower than this one, of those found from seven collinear starts. The list's distances and energies, per magnetic atom, are from rougher runs with fewer k-points, on the structure relaxed from parallel spins. With the full k-points, and relaxed only where that promised a gain, the best other state lies 0.2 meV per magnetic atom lower. That is so slight that parallel spins are shown by convention. The gap depends on the order: in r²SCAN and on the same k-points, another state, with opposed spins and no net moment, has a gap that is 0.05 eV wider. The list leaves out further states, from 0.0 up. The atoms that count as magnetic here are half of the Au.", "Without a U, the gap in r²SCAN of a compound with moments on an open d shell can be several times too narrow."]}}